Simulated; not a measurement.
{"formula": "Tl3InAt4", "space_group": "I4/mmm", "property": "orbital make-up of the electronic states", "method": {"name": "r²SCAN+rVV10, with Löwdin's projections of the states", "program": "our DFT code", "known_error": "In our tests on 61 crystals, our DFT code and VASP agreed within 0.05 eV on a centre and 1 point on a share nine times in ten, but another choice of orbitals often changes a share by 10 to 60% of itself, and typically moves a centre by 0.1 eV, or by 0.3 for an early metal's d and 0.7 for a metal's p."}, "notes": ["Our DFT code projects the states on free atoms' orbitals, made orthogonal by Löwdin's method, and our own script averages over energy, so counts and shares are approximate.", "A shell's centre is the mean energy of the middle 80% of its filled states, over all its element's atoms, and its marks are the means around their 10% and 90% points. Its count includes its share of the bonds, so a formally empty shell has one too.", "Energies are from the valence-band top, and states are counted down to −17 eV. A shell may have gaps between its marks, so its centre is a mean and needn't be a level. Weight in a distant band can pull a mark far out, and the centre too.", "The shares of the highest filled and the lowest empty state are means over any states that are degenerate with them. Those within 0.3 eV can differ, since a flatter band nearby can outweigh that state.", "The rest of the states lies in shells that aren't named, such as most elements' outer s, or in no orbital, as between the atoms.", "These states are calculated without spin–orbit coupling, which would split At 6p, In 5p and Tl 6p, and could mix or swap the make-up of the band edges.", "The remaining notes are on the crystal's structure and ground state.", "Nearly all the compounds of At from which the hull is built are copies of like elements' compounds, so a missing competing phase is likelier than usual.", "Spin–orbit coupling, left out unless a result names it, is strong in At. In our r²SCAN tests it raised four astatides' formation energies by 0.2 eV per At atom, lowered KAtF₄'s by as much, and narrowed the astatides' gaps by up to 0.9 eV.", "The ground state's two gaps alone don't show whether spin–orbit coupling has inverted the bands.", "Without spin–orbit coupling, a narrow gap in r²SCAN+rVV10 of a compound of Sb, Te, Hg or Tl can be too wide as well as too narrow.", "With spin–orbit coupling a gap in r²SCAN+rVV10 is usually too narrow, unless the bands are inverted, so it needn't be nearer the real one than the gap without."], "structure": {"cell": {"a": 7.037, "c": 14.076}, "sites": [["Tl", "2a", 0, 0, 0], ["Tl", "4d", 0, 0.5, 0.25], ["In", "2b", 0, 0, 0.5], ["At", "4c", 0, 0.5, 0], ["At", "4e", 0, 0, 0.2514]], "relaxed_in": "r²SCAN+rVV10", "starting_structure": "a guess, made by putting other elements into another crystal's structure, with its cell estimated from like compounds, by learned potentials and a fit to DFT's volumes"}, "values": {"filled_shells": {"Tl 6s": {"electrons_per_atom": 2.0, "centre_eV": -5.2, "lower_mark_eV": -6.1, "upper_mark_eV": -1.4}, "Tl 6p": {"electrons_per_atom": 1.0, "centre_eV": -3.71, "lower_mark_eV": -13.6, "upper_mark_eV": -1.7}, "In 5s": {"electrons_per_atom": 1.9, "centre_eV": -3.54, "lower_mark_eV": -5.1, "upper_mark_eV": -0.6}, "In 5p": {"electrons_per_atom": 1.0, "centre_eV": -3.48, "lower_mark_eV": -12.7, "upper_mark_eV": -1.4}, "At 6p": {"electrons_per_atom": 5.1, "centre_eV": -2.37, "lower_mark_eV": -4.4, "upper_mark_eV": -1.2}}, "shares_within_0.3_eV_of_the_valence_band_top_percent": {"At 6p": 52, "In 5s": 39, "In 5p": 4, "Tl 6p": 2, "Tl 6s": 2, "the rest": 1}, "shares_within_0.3_eV_of_the_conduction_band_bottom_percent": {"Tl 6p": 59, "In 5p": 23, "At 6p": 3, "Tl 6s": 1, "the rest": 14}, "shares_of_the_highest_filled_state_percent": {"At 6p": 55, "In 5s": 41, "Tl 6s": 3, "Tl 6p": 1, "the rest": 1}, "shares_of_the_lowest_empty_state_percent": {"Tl 6p": 54, "In 5p": 31, "the rest": 15}}, "ground_state": {"method": "r²SCAN+rVV10", "program": "our DFT code", "energy_above_hull_meV_per_atom": 25, "magnetic_order": "none"}, "run_times": {"this_property": ["Our DFT code, r²SCAN+rVV10 single point with density of states (8 atoms, 4×4×4 k-mesh, 9×9×9 k-mesh for the density of states): 34 s on 16 vCPUs (Intel Xeon)."]}}